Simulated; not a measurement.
{"reaction": "ScCp3 + SiH4 → Sc(SiH3)Cp2 + CpH", "what": "Silylation in the gas: the SiH3 of SiH4 takes the place of Cp on Sc, and that leaves with its H.", "abbreviations": {"CpH": "cyclopentadiene, C5H6", "Cp": "cyclopentadienyl, C5H5"}, "about": "One reaction of two uncharged molecules in the gas. The first is a precursor for atomic layer or chemical vapour deposition, a fragment of one or the product of its earlier exchanges, and the other a co-reactant, etchant, by-product or radical that it may meet. Such reactions run where doses overlap, and are only analogues of those on a surface. The reaction was listed by rule, so the same pair may react faster in another way, and its molecules may never have been made. Each is taken as a monomer, though some, such as BH3 and many of Al's, dimerise. Formulas show which atoms are joined, and no multiple bonds.", "method": {"program": "PySCF 2.15.1, in Gaussian basis sets with density fitting. Elements beyond Kr have scalar-relativistic core potentials, and lighter ones no relativity.", "search": "The learned potential OrbMol-v2 searched each molecule's shapes, conformers and spins. It sought the path from random guesses with the bonds half made, and by drawing the free molecules together, and followed each saddle down on both sides. Isomers of one complex are taken to interconvert freely.", "structures": "The lowest few forms of each molecule and the lowest path's saddles were relaxed in ωB97X-D3(BJ), in def2-TZVP with def2-SVP on C and H. So were that path's intermediates, and the reactants' complex and the deepest one where the potential binds them by over 34 kJ/mol, in one whole spin. That functional also gave the harmonic vibrations (by finite differences), the dipoles, the Mayer bond orders and the Hirshfeld charges, whose free atoms are spherical, spin-restricted Hartree–Fock ones.", "energies": "Single points on those structures in def2-TZVPD, with no counterpoise correction. ωB97M-V is the main method, and each molecule has the spin that is lowest in it. Open shells are unrestricted, and so is a singlet saddle, pair's complex or molecule with a partly filled d shell, where ωB97X-D3(BJ) finds that lower. Those states were tested for stability only in that functional, from which the others start. The d⁰ molecules of Cr, Ru and Os were tested too, unless a doubt says otherwise, but are taken as open shells only where all four functionals prefer that by 8 kJ/mol or more, since exact exchange favours it. Other singlet molecules are restricted and untested. r²SCAN has no exact exchange, and usually puts barriers too low. Spin–orbit coupling is left out, but for the levels of free O, OH and halogen atoms, which are from separate first-order PBE0 runs in our DFT code.", "thermal_terms": "Ideal gases at 1 bar, of rigid rotors with unscaled harmonic vibrations, each in one conformer. The entropy of modes under about 100 cm⁻¹ is damped by Grimme's formula. All the methods share these terms.", "rates": "Transition-state theory from the free reactants over each saddle, with Eckart's tunnelling. That is in series with their meeting, as hard spheres 5 Å across, and with the products' parting, by detailed balance with such a meeting (or for a single product, with its falling apart at kT/h). They're forward rates, in the limit of high pressure, with any complex in a steady state. An error of 10 kJ/mol changes one eightfold at 300 °C. The shared entropies' error can be tenfold too, and isn't in the spread."}, "known_errors": ["Against measurements on small molecules, ωB97M-V missed three of our five marks. Its reaction enthalpies are off by 7 kJ/mol on average (8%) in 27 cases with no transition metal, which passed, and by 20 (24%) in 14 with one, which missed. Its 16 rates of abstraction are off threefold on average, which passed. Its 12 other rates are off twentyfold, and their changes between like cases by 106%, which missed. The worst are its only two of transition metals: Ti(NMe2)4 with NH3 is ten million times too slow, for no known reason, and Fe(CO)4 with H2, which changes spin, 20,000 times too fast. Its 20 activation energies are off by 7 kJ/mol (42%), which missed. In that order CCSD(T), which lacks that Ti case, is off by 6%, 16%, elevenfold, eightfold and 21%. Four more cases have no calculated rate. Nearly all the rates are of silanes and germanes, and none is of Mo, W, Ru, Rh or Ir, nor of an exchange between centres, a silylation, an addition to an oxo or a transfer of O.", "In 47 random cases with a rate, most of them small, a separate search from other random starts gave one over ten times higher in 1 (2%), by 300,000 times, and over ten times lower in 2.", "DFT refines only the potential's lowest saddle for a stage, unless that fails. "], "molecules": {"ScCp3": {"spin": "singlet", "reacting_bonds": ["Sc–C 2.51 Å, order 0.34; summed over that group's 5 donor atoms, 1.66"], "charges_e": ["Sc +0.43"], "dipole_D": 0.01, "symmetry_number": 3}, "SiH4": {"spin": "singlet", "reacting_bonds": ["H–Si 1.48 Å, order 0.96"], "dipole_D": 0.0, "symmetry_number": 12}, "Sc(SiH3)Cp2": {"spin": "singlet", "reacting_bonds": ["Sc–Si 2.69 Å, order 0.87"], "charges_e": ["Sc +0.39"], "dipole_D": 4.23, "symmetry_number": 1}, "CpH": {"spin": "singlet", "reacting_bonds": ["H–C 1.11 Å, order 0.92"], "dipole_D": 0.49, "symmetry_number": 2}}, "reaction_enthalpy_at_298_K_kJ_mol": {"ωB97M-V": 101.6, "PW6B95-D3(BJ)": 112.3, "PBE0-D3(BJ)": 88.3, "r²SCAN-D4": 104.2, "range": "24.0 kJ/mol, 24% of their mean size", "signs": "agree"}, "of_which_zero_point_kJ_mol": 1.2, "reaction_entropy_at_298_K_J_mol_K": 66.8, "ωB97M-V_reaction_free_energy_at_1_bar_kJ_mol": {"100 °C": 77.3, "200 °C": 71.5, "300 °C": 66.0, "400 °C": 60.5}, "paths": [{"whole_spin": "singlet", "tries": 184, "path": "The lowest found. A lower one may exist.", "stages": [{"saddle_between": "the reactants' complex and the products' complex, by descents on the potential, whose saddle is like this one", "imaginary_mode_cm-1": "1149i", "enthalpy_over_the_free_reactants_at_298_K_kJ_mol": {"ωB97M-V": 113.8, "PW6B95-D3(BJ)": 98.9, "PBE0-D3(BJ)": 74.8, "r²SCAN-D4": 76.1, "range": "39.0 kJ/mol, 43% of their mean size", "signs": "agree"}, "of_which_zero_point_kJ_mol": 0.5, "entropy_at_298_K_J_mol_K": -140.5, "parting": ["Sc–C 2.59 Å, order 0.28; summed over that group's 5 donor atoms, 0.75", "H–Si 1.80 Å, order 0.35"], "forming": ["Sc–Si 2.81 Å, order 0.52", "H–C 1.44 Å, order 0.40"], "other_bonds_between_the_two": ["Sc–H 1.96 Å, order 0.19"], "charge_on_the_first_reactants_atoms_e": 0.12, "structure_Å": "Sc 0.00 0.00 0.00; C -0.67 -0.30 -2.37; H -0.58 0.52 -3.07; C 0.32 -1.27 -2.07; H 1.32 -1.32 -2.52; C -0.22 -2.17 -1.12; H 0.30 -3.03 -0.69; C -1.53 -1.75 -0.81; H -2.23 -2.26 -0.15; C -1.81 -0.59 -1.58; H -2.74 -0.02 -1.56; C 1.41 -1.34 1.50; H 1.13 -2.38 1.70; C 1.01 -0.21 2.26; H 0.40 -0.23 3.16; C 1.57 0.94 1.66; H 1.45 1.96 2.02; C 2.35 0.52 0.54; H 2.92 1.16 -0.13; C 2.25 -0.89 0.45; H 2.73 -1.51 -0.30; C -2.04 2.76 -1.63; H -2.73 2.89 -2.47; C -2.39 2.48 -0.33; H -3.40 2.36 0.05; C -1.17 2.27 0.46; H -1.12 2.66 1.49; C -0.07 2.55 -0.47; H 0.97 2.68 -0.19; C -0.60 2.80 -1.71; H -0.03 3.01 -2.62; Si -2.02 -0.47 1.91; H -3.42 -0.56 1.41; H -1.60 -1.85 2.29; H -2.09 0.29 3.19; H -1.41 0.95 0.97"}], "lowest_complexes_found": [{"what": "the products' complex", "enthalpy_over_the_free_reactants_at_298_K_kJ_mol": {"ωB97M-V": 49.2, "PW6B95-D3(BJ)": 54.2, "PBE0-D3(BJ)": 37.3, "r²SCAN-D4": 52.1, "range": "16.9 kJ/mol, 35% of their mean size", "signs": "agree"}, "entropy_at_298_K_J_mol_K": -113.4, "parting": ["Sc–C 2.91 Å, order 0.16; summed over that group's 5 donor atoms, 0.31", "H–Si 2.97 Å, order 0.00"], "forming": ["Sc–Si 2.69 Å, order 0.83", "H–C 1.10 Å, order 0.90"], "charge_on_the_first_reactants_atoms_e": 0.26}]}], "rates": {"°C": [100, 200, 300, 400], "log10_rate_constant_cm3_per_molecule_and_s": {"ωB97M-V": [-29.4, -26.0, -23.7, -22.1], "PW6B95-D3(BJ)": [-27.6, -24.5, -22.5, -21.0], "PBE0-D3(BJ)": [-24.3, -21.9, -20.3, -19.1], "r²SCAN-D4": [-24.4, -22.0, -20.4, -19.3], "range": [5.1, 4.1, 3.4, 3.0]}, "ωB97M-V_log10_chance_per_collision": [-20.0, -16.6, -14.4, -12.8], "ωB97M-V_limited_at_300_°C_by": "a saddle", "ωB97M-V_tunnelling_factor_at_the_highest_saddle": [2.2, 1.6, 1.4, 1.3]}, "run_times": ["search over shapes, conformers and spins, with the learned potential OrbMol-v2, 2 runs (25 to 31 atoms): 132 to 232 s each on 16 vCPUs (AMD EPYC).", "ωB97X-D3(BJ) relaxations and vibrations, and single points in four functionals, in PySCF (31 atoms): 3,483 s on 16 vCPUs (AMD EPYC).", "search over shapes, conformers and spins, with the learned potential OrbMol-v2, 2 runs (5 to 11 atoms): 13 to 20 s each on 4 vCPUs (AMD EPYC, Intel Xeon).", "ωB97X-D3(BJ) relaxations and vibrations, and single points in four functionals, in PySCF, 2 runs (5 to 11 atoms): 24 to 154 s each on 4 vCPUs (AMD EPYC).", "ωB97X-D3(BJ) relaxations and vibrations, and single points in four functionals, in PySCF (25 atoms): 3,239 s on 8 vCPUs (AMD EPYC).", "search for a reaction's path, with the learned potential OrbMol-v2, 2 runs (36 atoms): 1,969 to 2,982 s each on 16 vCPUs (AMD EPYC).", "ωB97X-D3(BJ) saddle search and vibrations, and single points in four functionals, in PySCF (36 atoms): 9,928 s on 16 vCPUs (Intel Xeon).", "ωB97X-D3(BJ) relaxation of a complex, its vibrations, and single points in four functionals, in PySCF (36 atoms): 8,658 s on 16 vCPUs (Intel Xeon)."]}